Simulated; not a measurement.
{"material": "P2₁/m MoTe₂(001) on Cc Cu₂SiS₃(010)", "family": "metals on semiconductors and insulators", "design": {"substrate": "Cu2SiS3", "film": "MoTe2 P2_1/m", "fit": 1}, "method": "One abrupt interface between two stoichiometric slabs in vacuum, at 0 K, with the film strained to the substrate. Indices are on the axes of each space group's standard setting. Each crystal was relaxed beforehand in r²SCAN+rVV10 in VASP. The learned potential PET-MAD ranked its faces and endings, and with D3 chose the arrangement, and but for magnetic metals and some other magnets set the film's thinning and inner displacements and each slab's far face, which DFT holds as they are. r²SCAN+rVV10 in our DFT code (PAW, 480 eV, dipole correction) relaxed up to 6 Å on each side of the interface, and the same atoms of each slab alone, for up to three pairs of endings. The values are those of the pair with the highest work of separation less the cost of its two cuts, which is the potential's less what the bare slabs gain in DFT. Band edges are those of the unstrained bulk crystals in HSE06, plus any spin–orbit shift from r²SCAN in VASP, lined up by the atoms' potentials in each slab's middle, and followed to the interface along any field there.", "check_against_measurements": {"summary": "The barriers were compared with published measurements on 249 pairs, whatever face was measured and with a pair's two barriers related by its measured gap, and were 0.45 eV off for electrons and 0.53 for holes (root mean square), with the largest misses on wide gaps. Their differences between two substrates under one metal beat predicting none, though for electrons only narrowly without the gaps of over 5 eV, but those between two metals on one substrate didn't: they were 0.44 eV off against 0.38, though 70% of those measured at 0.2 eV or more had the right sign. The works were compared with those of 62 pairs, mostly from liquid drops on ceramics or glass and then raised by 28% (the median by which the solid metals' calculated surface energies exceed their liquids' measured surface tensions), and were 0.76 J/m² too high on average, most of all on nitrides, SiC and diamond, and their differences were worse than predicting none (1.04 against 0.54 J/m²). The dipole is unchecked. Where two metals' barriers were calculated to differ by 0.65 eV or more, the measured difference was typically a third of that, so a ranking of metals is the calculation's, and may not hold in real contacts. The 25 electron barriers that were calculated at 0.6 eV or less, with 1.5 eV or more for holes, were 0.5 eV too low on average. About a fifth of the library was added after this comparison: most of its magnets, ordered alloys and semimetals, every crystal of over 24 atoms, and those with Pr, Nd or a noble gas. Eleven electron barriers with those metals, seven of them Cr's, were then 0.77 eV off, or 0.43 without Cr on BN, which was 2.2 eV too low. Three more were stopped unfinished.", "properties": {"electron barrier": {"bar": "missed, with an error in a change of substrate of 0.63 eV, against a bar of 0.40 and 1.31 for predicting no change", "least_change_taken_as_resolved": "0.65 eV"}, "hole barrier": {"bar": "missed, with an error in a change of substrate of 0.80 eV, against a bar of 0.40 and 1.71 for predicting no change", "least_change_taken_as_resolved": "0.8 eV"}}, "failed": {"a barrier's change between two metals on one substrate": "an error of 0.44 eV, against a bar of 0.40 and 0.38 for predicting no change", "work of separation": "an error in a change of 1.04 J/m², against a bar of 0.45 and 0.54 for predicting no change"}}, "known_limit": "Against measurements of liquid metals on crystals with a gap, this method's works of separation did worse than predicting no change. They are those of ideal, clean faces, and can be many times the measured ones, above all on diamond, SiC and nitrides. Our DFT code often warns that a k-mesh, which is shifted off Γ, lacks the crystal's symmetry. For 107 bulk crystals with that warning, the HSE06 gaps were within 0.1 eV of VASP's. Its effect on the slabs is untested.", "warnings": ["Nothing tests how far the two crystals would react in time, or whether this interface could be grown. Other faces, endings or oxygen contents can give very different values."], "caution": "Some of these results are doubtful; see the notes after them.", "substrate": {"formula": "Cu2SiS3", "space_group": "Cc", "lattice_lengths_A": [6.284, 11.067, 6.266], "face": "(010)", "cells_in_the_ending": 1, "outer_planes_before_relaxing": "CuSiS₂, Cu₂S₂ at 1.9 Å", "on_the_relaxed_bare_face": "each element's outermost atom lies at a depth of 0.0 Å for S, 0.9 Å for Cu and 0.9 Å for Si", "hse06_gap_eV": 2.51, "r2scan_rvv10_gap_without_spin_orbit_coupling_eV": 1.66, "spin_orbit_coupling_included": true, "bare_ionisation_energy_eV": 6.07, "bare_electron_affinity_eV": 3.56}, "film": {"formula": "MoTe2", "space_group": "P2_1/m", "lattice_lengths_A": [6.331, 3.497, 14.167], "face": "(001)", "cells_in_the_ending": 1, "outer_planes_before_relaxing": "Te, Te at 0.6 Å, Mo₂ at 2.1 Å", "on_the_relaxed_bare_face": "each element's outermost atom lies at a depth of 0.0 Å for Te and 1.9 Å for Mo", "note": "The lattice lengths are the unstrained crystal's, and the bare levels the strained film's.", "bare_work_function_eV": 4.81}, "fit": "5 cells of MoTe₂(001) on 3 of Cu₂SiS₃(010), with [100] along [100], in 112.1 Å² and 204 atoms; the film is strained by +2.4% and −1.1% in the plane and −1.0% along its normal", "values": {"electron_barrier_eV": 1.24, "hole_barrier_eV": 1.27, "work_of_separation_J_per_m2": 0.24, "shortest_distance_across_A": 3.42, "interface_dipole_eV": 0.01}, "standard_errors": {"electron_barrier_eV": 0.05, "hole_barrier_eV": 0.05, "interface_dipole_eV": 0.05, "shortest_distance_across_A": 0.01}, "definitions": {"electron_barrier_eV": "The substrate's conduction edge less the Fermi level.", "hole_barrier_eV": "The Fermi level less the substrate's valence edge.", "work_of_separation_J_per_m2": "The energy to part the interface into two relaxed slabs, with the film still strained.", "shortest_distance_across_A": "The shortest distance between an atom of the substrate and one of the film.", "interface_dipole_eV": "How far joining raises the film's levels against the substrate's, from where a common vacuum level puts them.", "standard_errors": "Rough allowances for tied endings, a field in a slab, charge in r²SCAN's bands or a semimetal's gap on the k-mesh. They aren't statistical, and leave out the method's own error."}, "search": ["the learned potential PET-MAD, with D3's dispersion, relaxed 32 placings of 2 pairs of endings, and has a work of separation of 0.28 J/m² for this one", "Cu₂SiS₃ ends, before relaxing and in one cell of its face, in CuSiS₂, Cu₂S₂ at 1.9 Å", "MoTe₂ ends, before relaxing and in one cell of its face, in Te, Te at 0.6 Å, Mo₂ at 2.1 Å"], "other_endings": ["in the same DFT with MoTe₂ ending in another arrangement of the same planes, which ranks 0.00 J/m² behind: electron barrier 1.22 eV, hole barrier 1.28 eV, dipole +0.00 eV and work of separation 0.24 J/m², with a bare work function of 4.79 eV for MoTe₂ and Te–S nearest across (its joined cell's furthest atom, of Si, moved 0.80 Å)", "another pair of endings ties with the first, in this ranking or in the potential's alone, so its values could have come first"], "bonding": "shortest distance across 3.42 Å (Te–S, the film's atom first); contacts within 1.17 times their covalent radii and 0.7 Å of both atoms' shortest: none", "structure": {"cell_A": [[-1.976, 5.966, 0.0], [-16.823, -5.966, 0.0], [0.0, 0.0, 48.0]], "symbols": "S S Si Cu S Cu Cu S Cu Si S S S S Si Cu S Cu Cu S Cu Si S S S S Si Cu S Cu Cu S Cu Si S S S S Si Cu S Cu Cu S Cu Si S S S S Si Cu S Cu Cu S Cu Si S S S S Si Cu S Cu Cu S Cu Si S S S S Si Cu S Cu Cu S Cu Si S S S S Si Cu S Cu Cu S Cu Si S S S S Si Cu S Cu Cu S Cu Si S S S S Si Cu S Cu Cu S Cu Si S S S S Si Cu S Cu Cu S Cu Si S S S S Si Cu S Cu Cu S Cu Si S S Te Te Mo Mo Te Te Te Te Mo Mo Te Te Te Te Mo Mo Te Te Te Te Mo Mo Te Te Te Te Mo Mo Te Te Te Te Mo Mo Te Te Te Te Mo Mo Te Te Te Te Mo Mo Te Te Te Te Mo Mo Te Te Te Te Mo Mo Te Te", "substrate_atoms": 144, "positions_from_the_learned_potential_A": [[-10.43, -3.64, 6.59], [-8.46, -0.77, 6.72], [-8.8, -2.68, 7.43], [-12.93, 0.33, 7.47], [-9.34, 2.32, 8.6], [-7.05, 2.97, 8.57], [-9.34, -0.01, 8.69], [-11.53, -0.7, 8.87], [-8.39, -2.97, 10.51], [-12.44, 0.13, 10.56], [-10.55, -3.74, 10.6], [-8.26, -0.66, 10.67], [-11.4, -0.67, 12.36], [-9.4, 2.23, 12.45], [-9.31, 0.14, 12.45], [-11.54, -2.98, 12.48], [-8.43, -0.69, 14.16], [-6.28, 0.01, 14.23], [-8.42, -2.97, 14.34], [-10.57, -3.67, 14.41], [-9.4, 0.01, 16.08], [-11.46, -2.84, 16.11], [-11.55, -0.75, 16.12], [-9.26, 2.32, 16.21], [-10.41, -3.65, 17.89], [-8.41, -0.75, 17.98], [-8.33, -2.84, 17.99], [-12.53, 0.01, 18.02], [-9.41, 2.29, 19.69], [-7.27, 3.0, 19.76], [-9.41, 0.01, 19.87], [-11.56, -0.69, 19.94], [-8.41, -2.98, 21.61], [-12.45, 0.14, 21.65], [-10.56, -3.73, 21.65], [-8.27, -0.67, 21.74], [-11.39, -0.67, 23.42], [-9.39, 2.23, 23.5], [-9.31, 0.13, 23.53], [-11.52, -2.98, 23.6], [-8.42, -0.67, 25.25], [-6.21, -0.0, 25.42], [-10.1, 3.01, 25.54], [-10.45, -3.64, 25.49], [-9.84, 0.3, 26.68], [-11.97, -2.73, 26.59], [-11.7, -0.8, 27.28], [-9.3, 2.29, 27.54], [-6.14, 2.33, 6.59], [-2.2, -0.77, 6.72], [-4.51, 3.28, 7.43], [-6.66, 0.33, 7.47], [-3.07, 2.32, 8.6], [-17.61, -3.0, 8.57], [-3.07, -0.01, 8.69], [-5.26, -0.7, 8.87], [-4.1, 2.99, 10.51], [-6.17, 0.13, 10.56], [-6.26, 2.23, 10.6], [-2.0, -0.66, 10.67], [-5.13, -0.67, 12.36], [-3.14, 2.23, 12.45], [-3.05, 0.14, 12.45], [-7.25, 2.99, 12.48], [-2.16, -0.69, 14.16], [-0.01, 0.01, 14.23], [-4.13, 3.0, 14.34], [-6.28, 2.29, 14.41], [-3.13, 0.01, 16.08], [-7.17, 3.12, 16.11], [-5.28, -0.75, 16.12], [-2.99, 2.32, 16.21], [-6.12, 2.32, 17.89], [-2.15, -0.75, 17.98], [-4.04, 3.12, 17.99], [-6.27, 0.01, 18.02], [-3.15, 2.29, 19.69], [-1.0, 3.0, 19.76], [-3.15, 0.01, 19.87], [-5.29, -0.69, 19.94], [-4.12, 2.99, 21.61], [-6.18, 0.14, 21.65], [-6.27, 2.23, 21.65], [-2.0, -0.67, 21.74], [-5.14, -0.65, 23.44], [-3.12, 2.23, 23.49], [-3.04, 0.13, 23.53], [-7.23, 2.99, 23.59], [-2.14, -0.69, 25.23], [-18.74, -0.02, 25.39], [-3.98, 2.98, 25.48], [-6.23, 2.32, 25.52], [-3.58, 0.27, 26.65], [-7.71, 3.28, 26.65], [-5.38, -0.79, 27.41], [-2.96, 2.3, 27.39], [-16.7, -3.64, 6.59], [-14.73, -0.77, 6.72], [-15.07, -2.68, 7.43], [-0.4, 0.33, 7.47], [-13.63, -3.64, 8.6], [-11.34, -3.0, 8.57], [-15.6, -0.01, 8.69], [-17.8, -0.7, 8.87], [-14.66, -2.97, 10.51], [-16.73, -5.84, 10.56], [-16.82, -3.74, 10.6], [-14.53, -0.66, 10.67], [-17.67, -0.67, 12.36], [-13.69, -3.73, 12.45], [-15.58, 0.14, 12.45], [-17.81, -2.98, 12.48], [-14.69, -0.69, 14.16], [-12.55, 0.01, 14.23], [-14.69, -2.97, 14.34], [-16.84, -3.67, 14.41], [-15.66, 0.01, 16.08], [-17.73, -2.84, 16.11], [-17.81, -0.75, 16.12], [-13.55, -3.65, 16.21], [-16.68, -3.65, 17.89], [-14.68, -0.75, 17.98], [-14.59, -2.84, 17.99], [-16.82, -5.96, 18.02], [-13.7, -3.67, 19.69], [-11.56, -2.97, 19.76], [-15.68, 0.01, 19.87], [-17.83, -0.69, 19.94], [-14.68, -2.98, 21.61], [-16.74, -5.82, 21.65], [-16.83, -3.73, 21.65], [-14.53, -0.67, 21.74], [-17.66, -0.67, 23.43], [-13.67, -3.75, 23.5], [-15.57, 0.11, 23.53], [-17.78, -2.99, 23.63], [-14.66, -0.71, 25.22], [-12.5, 0.06, 25.31], [-14.36, -3.01, 25.57], [-16.67, -3.67, 25.49], [-16.03, 0.25, 26.69], [-1.31, 3.26, 26.61], [-17.87, -0.79, 27.36], [-13.51, -3.74, 27.55], [-6.64, -1.78, 41.41], [-5.94, 1.77, 40.83], [-5.18, -0.59, 39.47], [-8.13, 2.62, 39.27], [-7.37, 0.28, 37.94], [-6.67, 3.82, 37.33], [-5.54, 0.52, 34.6], [-8.25, 2.94, 34.02], [-7.04, -0.69, 32.67], [-6.11, 2.05, 32.47], [-4.85, -1.54, 31.12], [-7.51, 0.84, 30.49], [-3.28, -0.59, 41.41], [-2.58, 2.96, 40.83], [-1.81, 0.61, 39.47], [-4.77, 3.82, 39.27], [-4.01, 1.47, 37.94], [-3.3, 5.02, 37.33], [-2.18, 1.73, 34.57], [-4.86, 4.12, 33.93], [-3.65, 0.52, 32.65], [-2.63, 3.29, 32.41], [-1.48, -0.34, 31.03], [-4.2, 2.08, 30.55], [-16.74, -5.36, 41.41], [-16.04, -1.81, 40.83], [-15.27, -4.17, 39.47], [-18.23, -0.96, 39.27], [-17.47, -3.3, 37.94], [-16.76, 0.24, 37.33], [-15.67, -3.03, 34.52], [-18.33, -0.64, 33.94], [-17.13, -4.26, 32.6], [-16.16, -1.49, 32.36], [-14.95, -5.1, 30.99], [-17.6, -2.74, 30.43], [-13.37, -4.17, 41.41], [-12.67, -0.62, 40.83], [-11.91, -2.97, 39.47], [-14.86, 0.24, 39.27], [-14.1, -2.11, 37.94], [-13.4, 1.44, 37.33], [-12.33, -1.87, 34.54], [-15.01, 0.56, 33.91], [-13.8, -3.05, 32.57], [-12.83, -0.31, 32.4], [-11.56, -3.89, 31.05], [-14.25, -1.46, 30.42], [-10.01, -2.98, 41.41], [-9.31, 0.58, 40.83], [-8.54, -1.78, 39.47], [-11.5, 1.43, 39.27], [-10.74, -0.92, 37.94], [-10.03, 2.63, 37.33], [-8.95, -0.67, 34.61], [-11.63, 1.74, 33.93], [-10.39, -1.84, 32.65], [-9.36, 0.92, 32.47], [-8.19, -2.72, 31.1], [-10.85, -0.26, 30.54]], "relaxed_positions_A": [[-10.43, -3.64, 6.59], [-8.46, -0.77, 6.72], [-8.8, -2.68, 7.43], [-12.93, 0.33, 7.47], [-9.34, 2.32, 8.6], [-7.05, 2.97, 8.57], [-9.34, -0.01, 8.69], [-11.53, -0.7, 8.87], [-8.39, -2.97, 10.51], [-12.44, 0.13, 10.56], [-10.55, -3.74, 10.6], [-8.26, -0.66, 10.67], [-11.4, -0.67, 12.36], [-9.4, 2.23, 12.45], [-9.31, 0.14, 12.45], [-11.54, -2.98, 12.48], [-8.43, -0.69, 14.16], [-6.28, 0.01, 14.23], [-8.42, -2.97, 14.34], [-10.57, -3.67, 14.41], [-9.4, 0.01, 16.08], [-11.46, -2.84, 16.11], [-11.55, -0.75, 16.12], [-9.26, 2.32, 16.21], [-10.41, -3.65, 17.89], [-8.41, -0.75, 17.98], [-8.33, -2.84, 17.99], [-12.53, 0.01, 18.02], [-9.41, 2.29, 19.69], [-7.27, 3.0, 19.76], [-9.41, 0.01, 19.87], [-11.56, -0.69, 19.94], [-8.41, -2.98, 21.61], [-12.45, 0.14, 21.65], [-10.56, -3.73, 21.65], [-8.27, -0.67, 21.74], [-11.4, -0.66, 23.42], [-9.4, 2.24, 23.51], [-9.31, 0.14, 23.52], [-11.52, -3.0, 23.6], [-8.43, -0.66, 25.24], [-6.23, 0.01, 25.43], [-10.13, 3.03, 25.56], [-10.45, -3.62, 25.5], [-9.83, 0.3, 26.7], [-11.99, -2.71, 26.59], [-11.7, -0.77, 27.28], [-9.32, 2.31, 27.54], [-6.14, 2.33, 6.59], [-2.2, -0.77, 6.72], [-4.51, 3.28, 7.43], [-6.66, 0.33, 7.47], [-3.07, 2.32, 8.6], [-17.61, -3.0, 8.57], [-3.07, -0.01, 8.69], [-5.26, -0.7, 8.87], [-4.1, 2.99, 10.51], [-6.17, 0.13, 10.56], [-6.26, 2.23, 10.6], [-2.0, -0.66, 10.67], [-5.13, -0.67, 12.36], [-3.14, 2.23, 12.45], [-3.05, 0.14, 12.45], [-7.25, 2.99, 12.48], [-2.16, -0.69, 14.16], [-0.01, 0.01, 14.23], [-4.13, 3.0, 14.34], [-6.28, 2.29, 14.41], [-3.13, 0.01, 16.08], [-7.17, 3.12, 16.11], [-5.28, -0.75, 16.12], [-2.99, 2.32, 16.21], [-6.12, 2.32, 17.89], [-2.15, -0.75, 17.98], [-4.04, 3.12, 17.99], [-6.27, 0.01, 18.02], [-3.15, 2.29, 19.69], [-1.0, 3.0, 19.76], [-3.15, 0.01, 19.87], [-5.29, -0.69, 19.94], [-4.12, 2.99, 21.61], [-6.18, 0.14, 21.65], [-6.27, 2.23, 21.65], [-2.0, -0.67, 21.74], [-5.14, -0.65, 23.44], [-3.12, 2.24, 23.5], [-3.04, 0.14, 23.52], [-7.23, 2.98, 23.6], [-2.15, -0.67, 25.23], [-18.76, 0.01, 25.39], [-3.99, 3.02, 25.5], [-6.22, 2.33, 25.53], [-3.56, 0.28, 26.69], [-7.72, 3.3, 26.63], [-5.39, -0.77, 27.41], [-2.99, 2.33, 27.41], [-16.7, -3.64, 6.59], [-14.73, -0.77, 6.72], [-15.07, -2.68, 7.43], [-0.4, 0.33, 7.47], [-13.63, -3.64, 8.6], [-11.34, -3.0, 8.57], [-15.6, -0.01, 8.69], [-17.8, -0.7, 8.87], [-14.66, -2.97, 10.51], [-16.73, -5.84, 10.56], [-16.82, -3.74, 10.6], [-14.53, -0.66, 10.67], [-17.67, -0.67, 12.36], [-13.69, -3.73, 12.45], [-15.58, 0.14, 12.45], [-17.81, -2.98, 12.48], [-14.69, -0.69, 14.16], [-12.55, 0.01, 14.23], [-14.69, -2.97, 14.34], [-16.84, -3.67, 14.41], [-15.66, 0.01, 16.08], [-17.73, -2.84, 16.11], [-17.81, -0.75, 16.12], [-13.55, -3.65, 16.21], [-16.68, -3.65, 17.89], [-14.68, -0.75, 17.98], [-14.59, -2.84, 17.99], [-16.82, -5.96, 18.02], [-13.7, -3.67, 19.69], [-11.56, -2.97, 19.76], [-15.68, 0.01, 19.87], [-17.83, -0.69, 19.94], [-14.68, -2.98, 21.61], [-16.74, -5.82, 21.65], [-16.83, -3.73, 21.65], [-14.53, -0.67, 21.74], [-17.67, -0.66, 23.43], [-13.68, -3.74, 23.51], [-15.58, 0.13, 23.52], [-17.78, -3.01, 23.63], [-14.67, -0.69, 25.22], [-12.51, 0.08, 25.32], [-14.38, -2.97, 25.59], [-16.67, -3.65, 25.51], [-16.03, 0.26, 26.72], [-1.35, 3.29, 26.59], [-17.89, -0.76, 27.36], [-13.54, -3.72, 27.56], [-6.6, -1.92, 41.64], [-5.9, 1.64, 41.06], [-5.14, -0.72, 39.7], [-8.09, 2.49, 39.5], [-7.33, 0.14, 38.17], [-6.63, 3.69, 37.56], [-5.57, 0.55, 34.69], [-8.26, 2.98, 34.08], [-7.06, -0.63, 32.76], [-6.1, 2.11, 32.54], [-4.89, -1.51, 31.19], [-7.55, 0.92, 30.6], [-3.24, -0.72, 41.64], [-2.54, 2.83, 41.06], [-1.77, 0.47, 39.7], [-4.73, 3.69, 39.5], [-3.97, 1.34, 38.17], [-3.27, 4.88, 37.56], [-2.21, 1.77, 34.62], [-4.88, 4.17, 34.04], [-3.7, 0.56, 32.72], [-2.72, 3.3, 32.46], [-1.55, -0.3, 31.11], [-4.24, 2.1, 30.58], [-16.7, -5.5, 41.64], [-16.0, -1.94, 41.06], [-15.23, -4.3, 39.7], [-18.19, -1.09, 39.5], [-17.43, -3.44, 38.17], [-16.72, 0.11, 37.56], [-15.68, -3.01, 34.58], [-18.35, -0.6, 33.98], [-17.16, -4.21, 32.66], [-16.18, -1.46, 32.43], [-14.98, -5.06, 31.08], [-17.66, -2.67, 30.52], [-13.33, -4.3, 41.64], [-12.63, -0.75, 41.06], [-11.87, -3.11, 39.7], [-14.82, 0.11, 39.5], [-14.06, -2.24, 38.17], [-13.36, 1.3, 37.56], [-12.35, -1.82, 34.61], [-15.01, 0.61, 33.97], [-13.79, -3.0, 32.64], [-12.82, -0.26, 32.46], [-11.59, -3.85, 31.1], [-14.28, -1.4, 30.49], [-9.97, -3.11, 41.64], [-9.27, 0.44, 41.06], [-8.5, -1.91, 39.7], [-11.46, 1.3, 39.5], [-10.7, -1.05, 38.17], [-9.99, 2.5, 37.56], [-8.97, -0.64, 34.68], [-11.65, 1.79, 34.03], [-10.42, -1.8, 32.72], [-9.44, 0.94, 32.54], [-8.23, -2.67, 31.18], [-10.88, -0.22, 30.58]], "largest_force_eV_per_A": 0.05}, "notes_on_the_results": {"warnings": ["MoTe₂ has few states at its Fermi level, which its faces, strain or doping can therefore move, and it's calculated without spin–orbit coupling. On this k-mesh its slab shows a gap of 0.10 eV, within which that level is unsure, and the standard errors allow half of it."]}, "run_times": ["structure search with the learned potential PET-MAD and D3 (204 atoms): 501 s on 16 vCPUs (AMD EPYC).", "r²SCAN+rVV10 potentials and edges of a bulk crystal in our DFT code (12 atoms): 11 s on 16 vCPUs (AMD EPYC).", "HSE06 band edges of a bulk crystal in our DFT code (12 atoms): 19 s on 16 vCPUs (AMD EPYC).", "r²SCAN+rVV10 relaxation of a slab in our DFT code, 5 runs (60 to 204 atoms): 159 to 2,832 s each on 16 vCPUs (AMD EPYC, Intel Xeon).", "r²SCAN+rVV10 single point of a slab in our DFT code, 2 runs (204 atoms): 355 to 493 s each on 60 vCPUs (AMD EPYC).", "r²SCAN+rVV10 single point of a slab in our DFT code, 3 runs (60 to 144 atoms): 87 to 221 s each on 16 vCPUs (AMD EPYC, Intel Xeon)."]}